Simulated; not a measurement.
{"subject": "Diffusion of Cl along the Σ3 (111)[1-10] symmetric tilt boundary of Ir (fcc)", "series": ["Solutes and the host's own atoms diffusing along the Σ3 (111)[1-10] symmetric tilt boundary of Ir (fcc), in which the moving element changes", "Diffusion of Cl along grain boundaries of Ir (fcc), in which the boundary changes", "Diffusion of Cl along the Σ3 (111)[1-10] symmetric tilt boundary of metals, in which the host changes"], "method": "Plane-wave PAW r²SCAN, at a cutoff of 570 eV, with no spin–orbit coupling, zero-point energy, tunnelling or entropy. The periodic cell has 144 sites and one defect, 9.4 Å from its images. Its size is fixed, as are the atoms at its second boundary, 13.3 Å away. The perfect crystal's cell has 108 sites, and meshes that are about as dense. A learned potential proposed the defect's forms and the hops between them, some of several atoms at once, within about 4.5 Å of the boundary. An optimiser of ours then relaxed on r²SCAN's forces the forms that might be lowest, and the forms and saddles of the lowest routes, aiming at 0.03 eV/Å, on 6 k-points and with a Gaussian smearing of 0.25 eV. Those runs had no spin. It passed by those of the host's hops that the potential, corrected by the case's DFT results, put about 0.3 eV or more under their route's top. Hops in which atoms pass from site to site in a ring round the cell were left out. Each relaxed hop was traced from end to end, in steps that move no atom by more than about 1 Å, so a short one may have no points but its ends and its top. No frequencies were calculated. Each energy is a single point on 30 k-points, with a search for lower electronic states, extrapolated from a smearing of 0.15 eV. There the program solves a few k-points and interpolates to the rest, and the search's trials take a coarser mesh. The other methods are such single points on r²SCAN's deciding structures, on 30 k-points, scaled to their own volume of Ir: PBEsol (390 eV, lengths × 0.9959) and RPBE (390 eV, lengths × 1.011). Lengths, charges and moments are r²SCAN's. A route is a chain of hops that carries Cl on without end, at least partly along the named direction, and its migration barrier is its highest point over that defect's lowest form. A guest and its vacancy or extra atom travel together, within about half the cell's width, so routes on which they part are left out. Each activation energy counts from the lowest state in its own cell, so where the boundary binds the mover it can have a higher one than the crystal and still carry more. An activation energy adds the cost of forming that defect from the lowest state of Cl in the same cell, with the host's atoms taken from or given to the perfect crystal.", "known_errors": "In random cases without a gap, a second search, twice as hard and on another potential, changed the easiest direction's value by 0.03 eV on average (2% of the mean value), and by over 0.1 eV in 4 of 32, and the other direction's by 0.02 eV on average (1% of the mean value), and by over 0.1 eV in 3 of 32. In tests, mostly of metals' grain boundaries, a new search in a cell of about twice the area changed the easiest direction's value by 0.15 eV on average (8% of the mean value), and by over 0.1 eV in 7 of 12, and the other direction's by 0.13 eV on average (6% of the mean value), and by over 0.1 eV in 3 of 11. One ordered boundary or interface at 0 K isn't a real one, which is more disordered and has many routes.", "lab_check": "This sort missed its lab check, of activation energies in metals. Differences between guests in one metal were off by 0.41 eV, or 148% of their measured size. Differences between metals' self-diffusion were off by 0.50 eV, or 54% of their measured size. Most guests' measurements are of the triple product, which includes segregation, and were compared with the route's top over the guest in the perfect crystal. The median of three of our higher-energy boundaries stood for a polycrystal. Each was taken in its easiest direction, though a real polycrystal needs the harder ones too.", "clean_boundary": {"method": "r²SCAN", "crystal": "fcc", "sigma": 3, "disorientation_deg": 60.0, "excess_volume_A": 0.0, "work_of_separation_J_m2": 4.87, "roomiest_hole_radius_A": 1.93, "roomiest_hole_radius_in_the_bulk_A": 1.92, "repeat_in_coincidence_cells": 1, "found_by": "A search of 3,887 trials on interatomic potentials, ranked by the learned PET-MAD, varied the grains' slide, the boundary's number of atoms and its repeat, at the crystal's composition. r²SCAN relaxed the lowest candidates, and this is the lowest of those that ended soundly, or the simplest that ties with it."}, "in_the_perfect_crystal": [{"defect": "Cl on a site", "searched": {"PET-MAD": {"starts": 5, "forms": 1}, "r²SCAN": {"forms": 1}}, "forms": [{"form": "A", "Cl": {"neighbours_A": {"Ir": [2.34, 2.34, 2.34]}, "next_atom_beyond_those_A": 2.84, "Voronoi_volume_A3": 14.7, "from_the_nearest_Ir_site_A": 0.6, "Bader_charge_e": -0.31}, "over_the_lowest_form_eV": {"r²SCAN": 0.0}}], "lowest_form_over_the_lowest_state_of_Cl_here_eV": {"r²SCAN": 0.2, "PBEsol": 0.0, "RPBE": 0.1}}, {"defect": "Cl in place of Ir, with one Ir vacancy", "searched": {"PET-MAD": {"starts": 26, "forms": 10, "paths": 221}, "r²SCAN": {"forms": 2, "paths": 1, "further_tops_looked_at": 5}}, "forms": [{"form": "A", "Cl": {"neighbours_A": {"Ir": [2.4, 2.4, 2.4, 2.4]}, "next_atom_beyond_those_A": 3.08, "Voronoi_volume_A3": 17.7, "from_the_nearest_Ir_site_A": 1.36, "Bader_charge_e": -0.37}, "emptiest_Ir_site_before_it_was_emptied": {"neighbours_A": {"Ir": [2.72, 2.72, 2.72, 2.72, 2.72, 2.72, 2.72, 2.72, 2.72, 2.72, 2.72, 2.72]}, "next_atom_beyond_those_A": 3.84, "Voronoi_volume_A3": 14.2}, "nearest_atom_to_that_site_now_A": 1.36, "Cl_to_that_A": 1.36, "over_the_lowest_form_eV": {"r²SCAN": 0.0}}, {"form": "B", "Cl": {"neighbours_A": {"Ir": [2.32, 2.35, 2.37]}, "next_atom_beyond_those_A": 2.79, "Voronoi_volume_A3": 14.8, "from_the_nearest_Ir_site_A": 0.63, "Bader_charge_e": -0.32}, "emptiest_Ir_site_before_it_was_emptied": {"neighbours_A": {"Ir": [2.72, 2.72, 2.72, 2.72, 2.72, 2.72, 2.72, 2.72, 2.72, 2.72, 2.72, 2.72]}, "next_atom_beyond_those_A": 3.84, "Voronoi_volume_A3": 14.2}, "nearest_atom_to_that_site_now_A": 2.52, "Cl_to_that_A": 4.37, "over_the_lowest_form_eV": {"r²SCAN": 1.72}}], "lowest_form_over_the_lowest_state_of_Cl_here_eV": {"r²SCAN": 0.0, "PBEsol": 0.2, "RPBE": 0.0}, "main_hops": [{"hop": 1, "between_forms": ["A", "B"], "atoms_that_move_A": [["Ir", 2.63], ["Cl", 1.42]], "Cl_at_the_top": {"neighbours_A": {"Ir": [2.35, 2.39, 2.46, 2.46, 2.53]}, "next_atom_beyond_those_A": 3.03, "Voronoi_volume_A3": 16.0, "Bader_charge_e": -0.35}, "top_over_its_two_ends_eV": {"r²SCAN": [3.19, 1.47]}, "top_over_the_lowest_form_eV": {"r²SCAN": 3.19}}], "lowest_route_in_any_direction": {"hops_in_a_repeat": 6, "repeat_A": 2.72, "highest_hop": 1, "migration_barrier_eV": {"r²SCAN": 3.19, "PBEsol": 3.26, "RPBE": 2.98}}}, {"defect": "Cl as an interstitial, or on a site beside an interstitial Ir atom", "not_calculated": "The learned potential put this defect's forms, and any routes that it found, over 1 eV above another's."}], "at_the_boundary": [{"defect": "Cl on a site", "searched": {"PET-MAD": {"starts": 15, "forms": 3}, "r²SCAN": {"forms": 3}}, "forms": [{"form": "A", "Cl": {"height_A": 0.06, "neighbours_A": {"Ir": [2.33, 2.33, 2.45, 2.56]}, "next_atom_beyond_those_A": 2.83, "Voronoi_volume_A3": 14.7, "from_the_nearest_Ir_site_A": 0.57, "Bader_charge_e": -0.33}, "over_the_lowest_form_eV": {"r²SCAN": 0.0}}, {"form": "B", "Cl": {"height_A": 2.82, "neighbours_A": {"Ir": [2.33, 2.34, 2.34]}, "next_atom_beyond_those_A": 2.83, "Voronoi_volume_A3": 14.6, "from_the_nearest_Ir_site_A": 0.59, "Bader_charge_e": -0.31}, "over_the_lowest_form_eV": {"r²SCAN": 0.09}}], "lowest_form_over_the_lowest_state_of_Cl_here_eV": {"r²SCAN": 0.63, "PBEsol": 0.22, "RPBE": 0.49}}, {"defect": "Cl in place of Ir, with one Ir vacancy", "searched": {"PET-MAD": {"starts": 59, "forms": 35, "paths": 318}, "r²SCAN": {"forms": 2, "paths": 3, "further_tops_looked_at": 4}}, "forms": [{"form": "A", "Cl": {"height_A": 0.0, "neighbours_A": {"Ir": [2.37, 2.37, 2.37, 2.46]}, "next_atom_beyond_those_A": 3.1, "Voronoi_volume_A3": 17.7, "from_the_nearest_Ir_site_A": 1.35, "Bader_charge_e": -0.37}, "emptiest_Ir_site_before_it_was_emptied": {"height_A": 0.0, "neighbours_A": {"Ir": [2.72, 2.72, 2.72, 2.72, 2.72, 2.72, 2.73, 2.73, 2.73, 2.73, 2.73, 2.73]}, "next_atom_beyond_those_A": 3.85, "Voronoi_volume_A3": 14.3}, "nearest_atom_to_that_site_now_A": 1.37, "Cl_to_that_A": 1.37, "over_the_lowest_form_eV": {"r²SCAN": 0.0}}], "lowest_form_over_the_lowest_state_of_Cl_here_eV": {"r²SCAN": 0.0, "PBEsol": 0.0, "RPBE": 0.0}, "main_hops": [{"hop": 1, "between_forms": ["A", "A"], "atoms_that_move_A": [["Ir", 2.9], ["Cl", 1.19]], "Cl_at_the_top": {"height_A": 0.23, "neighbours_A": {"Ir": [2.22, 2.44, 2.44, 2.6]}, "next_atom_beyond_those_A": 2.88, "Voronoi_volume_A3": 15.4, "Bader_charge_e": -0.34}, "top_over_its_two_ends_eV": {"r²SCAN": [3.12, 3.12]}, "top_over_the_lowest_form_eV": {"r²SCAN": 3.12}}], "lowest_route_along_[1-10]": {"hops_in_a_repeat": 4, "repeat_A": {"[1-10]": 1.36, "[11-2]": 2.35}, "highest_hop": 1, "migration_barrier_eV": {"r²SCAN": 3.12, "PBEsol": 3.09, "RPBE": 2.85}}, "lowest_route_along_[11-2]": {"hops_in_a_repeat": 4, "repeat_A": {"[1-10]": 1.36, "[11-2]": 2.35}, "highest_hop": 1, "migration_barrier_eV": {"r²SCAN": 3.12, "PBEsol": 3.09, "RPBE": 2.85}}}, {"defect": "Cl as an interstitial, or on a site beside an interstitial Ir atom", "not_calculated": "The learned potential put this defect's forms, and any routes that it found, over 1 eV above another's."}], "result": {"in the perfect crystal": {"carried_in_r²SCAN_by": "Cl in place of Ir, with one Ir vacancy", "activation_energy_eV": {"r²SCAN": 3.19, "PBEsol": 3.47, "RPBE": 2.98}}, "along [1-10]": {"carried_in_r²SCAN_by": "Cl in place of Ir, with one Ir vacancy", "activation_energy_eV": {"r²SCAN": 3.12, "PBEsol": 3.09, "RPBE": 2.85}}, "along [11-2]": {"carried_in_r²SCAN_by": "Cl in place of Ir, with one Ir vacancy", "activation_energy_eV": {"r²SCAN": 3.12, "PBEsol": 3.09, "RPBE": 2.85}}, "segregation_energy_eV_negative_if_bound": {"r²SCAN": -0.63, "PBEsol": -0.39, "RPBE": -0.56}, "easiest_top_over_the_lowest_state_in_the_perfect_crystal_eV": {"r²SCAN": 2.49, "PBEsol": 2.7, "RPBE": 2.29}, "easiest_direction_less_the_perfect_crystal_eV": {"r²SCAN": -0.07, "PBEsol": -0.38, "RPBE": -0.13}, "agreement": "The methods agree on the sign. In r²SCAN, PBEsol and RPBE the activation energy is lower along the boundary. They span 0.31 eV, or 82% of the largest.", "with_the_segregation_energy_counted": {"about": "That difference plus the segregation energy is the change in the activation energy of the flux of Cl, while it's dilute and in equilibrium with the perfect crystal. A strongly bound one soon fills its sites, and then gains less.", "easiest_direction_less_the_perfect_crystal_eV": {"r²SCAN": -0.7, "PBEsol": -0.77, "RPBE": -0.69}, "agreement": "The methods agree on the sign. In r²SCAN, PBEsol and RPBE that flux has a lower activation energy along the boundary. They span 0.08 eV, or 10% of the largest."}, "log10_rates": {"about": "The common logarithm of (kT/h) exp(−E/kT), per second, with that activation energy as E. The prefactor is assumed, and entropies and correlation are left out, so it may be off by a few powers of ten.", "at_100_C": {"easiest direction": {"r²SCAN": -29.2, "PBEsol": -28.8, "RPBE": -25.6, "spread": 3.6}, "perfect crystal": {"r²SCAN": -30.2, "PBEsol": -34.0, "RPBE": -27.4, "spread": 6.6}}, "at_400_C": {"easiest direction": {"r²SCAN": -10.2, "PBEsol": -10.0, "RPBE": -8.2, "spread": 2.0}, "perfect crystal": {"r²SCAN": -10.7, "PBEsol": -12.8, "RPBE": -9.2, "spread": 3.6}}}}, "structures": {"of": "Cl in place of Ir, with one Ir vacancy, at the boundary, relaxed in r²SCAN", "cell_A": [[8.1564, -4.7091, 0.0], [8.1564, 4.7091, 0.0], [0.0, 0.0, 26.646]], "boundary_at_z_A": 13.32, "symbols": "Ir Ir Ir Ir Ir Ir Ir Ir Ir Ir Ir Ir Ir Ir Ir Ir Ir Ir Ir Ir Ir Ir Ir Ir Ir Ir Ir Ir Ir Ir Ir Ir Ir Ir Ir Ir Ir Ir Ir Ir Ir Ir Ir Ir Ir Ir Ir Ir Ir Ir Ir Ir Ir Ir Ir Ir Ir Ir Ir Ir Ir Ir Ir Ir Ir Ir Ir Ir Ir Ir Ir Ir Ir Ir Ir Ir Ir Ir Ir Ir Ir Ir Ir Ir Ir Ir Ir Ir Ir Ir Ir Ir Ir Ir Ir Ir Ir Ir Ir Ir Ir Ir Ir Ir Ir Ir Ir Ir Ir Ir Ir Ir Ir Ir Ir Ir Ir Ir Ir Ir Ir Ir Ir Ir Ir Ir Ir Ir Ir Ir Ir Ir Ir Ir Ir Ir Ir Ir Ir Ir Ir Ir Cl", "lowest_form_A": [[0.68, 1.18, 0.0], [3.4, 1.18, 0.0], [4.76, 3.53, 0.0], [4.76, -1.18, 0.0], [6.12, 1.18, 0.0], [7.48, 3.53, 0.0], [7.48, -1.18, 0.0], [8.84, 1.18, 0.0], [10.2, 3.53, 0.0], [10.2, -1.18, 0.0], [11.56, 1.18, 0.0], [14.27, 1.18, 0.0], [2.04, 0.39, 2.23], [2.04, 1.96, 4.44], [0.68, 1.18, 6.66], [2.04, 0.39, 8.88], [2.04, 1.93, 11.05], [2.04, 1.93, 15.6], [2.04, 0.39, 17.77], [0.68, 1.18, 19.98], [2.04, 1.96, 22.21], [2.04, 0.39, 24.42], [4.76, 0.39, 2.23], [4.76, 1.96, 4.44], [3.4, 1.18, 6.66], [4.76, 0.39, 8.89], [4.75, 1.96, 11.12], [4.75, 1.96, 15.52], [4.75, 0.4, 17.75], [3.4, 1.18, 19.98], [4.76, 1.96, 22.2], [4.76, 0.39, 24.42], [6.12, 2.75, 2.23], [6.12, 4.32, 4.44], [4.76, 3.53, 6.67], [6.12, 2.75, 8.89], [6.14, 4.32, 11.12], [4.75, 3.53, 13.32], [6.14, 4.32, 15.53], [6.12, 2.75, 17.76], [4.76, 3.53, 19.98], [6.12, 4.32, 22.2], [6.12, 2.75, 24.42], [6.12, -1.96, 2.23], [6.12, -0.39, 4.44], [4.77, -1.18, 6.67], [6.12, -1.96, 8.89], [6.1, -0.39, 11.12], [4.76, -1.14, 13.32], [6.1, -0.39, 15.53], [6.12, -1.96, 17.76], [4.77, -1.18, 19.97], [6.12, -0.39, 22.2], [6.12, -1.96, 24.41], [7.48, 0.39, 2.23], [7.48, 1.96, 4.44], [6.12, 1.18, 6.66], [7.47, 0.39, 8.89], [7.48, 1.97, 11.11], [6.09, 1.18, 13.32], [7.48, 1.96, 15.54], [7.47, 0.39, 17.76], [6.12, 1.18, 19.98], [7.48, 1.96, 22.2], [7.48, 0.39, 24.41], [8.84, 2.75, 2.23], [8.84, 4.32, 4.44], [7.47, 3.53, 6.67], [8.84, 2.74, 8.88], [8.83, 4.3, 11.09], [7.48, 3.57, 13.32], [8.83, 4.3, 15.56], [8.84, 2.74, 17.77], [7.47, 3.53, 19.97], [8.84, 4.32, 22.2], [8.84, 2.75, 24.41], [8.84, -1.96, 2.23], [8.84, -0.39, 4.44], [7.48, -1.18, 6.67], [8.83, -1.96, 8.89], [8.82, -0.41, 11.1], [7.48, -1.18, 13.32], [8.82, -0.41, 15.54], [8.83, -1.96, 17.76], [7.48, -1.18, 19.98], [8.84, -0.39, 22.2], [8.84, -1.96, 24.42], [10.2, 0.39, 2.23], [10.2, 1.96, 4.44], [8.84, 1.18, 6.67], [10.2, 0.38, 8.9], [10.2, 1.96, 11.09], [8.84, 1.2, 13.32], [10.2, 1.96, 15.56], [10.2, 0.38, 17.75], [8.84, 1.18, 19.97], [10.2, 1.96, 22.2], [10.2, 0.39, 24.41], [11.56, 2.75, 2.23], [11.56, 4.32, 4.44], [10.2, 3.54, 6.66], [11.55, 2.74, 8.88], [11.56, 4.3, 11.09], [10.2, 3.52, 13.32], [11.56, 4.3, 15.56], [11.55, 2.74, 17.77], [10.2, 3.54, 19.99], [11.56, 4.32, 22.2], [11.55, 2.75, 24.41], [11.56, -1.96, 2.23], [11.56, -0.39, 4.44], [10.2, -1.18, 6.66], [11.56, -1.96, 8.89], [11.58, -0.41, 11.1], [10.2, -1.07, 13.32], [11.58, -0.41, 15.54], [11.56, -1.96, 17.76], [10.2, -1.18, 19.99], [11.56, -0.39, 22.2], [11.56, -1.96, 24.42], [12.91, 0.39, 2.23], [12.91, 1.96, 4.44], [11.56, 1.18, 6.67], [12.92, 0.39, 8.89], [12.92, 1.97, 11.11], [11.56, 1.2, 13.32], [12.92, 1.96, 15.54], [12.92, 0.39, 17.75], [11.56, 1.18, 19.97], [12.91, 1.96, 22.21], [12.91, 0.39, 24.41], [15.63, 0.39, 2.23], [15.63, 1.96, 4.44], [14.28, 1.18, 6.66], [15.64, 0.39, 8.89], [15.64, 1.96, 11.12], [14.3, 1.18, 13.32], [15.64, 1.95, 15.52], [15.64, 0.39, 17.75], [14.28, 1.18, 19.98], [15.64, 1.96, 22.2], [15.63, 0.39, 24.42], [2.03, 1.27, 13.32]], "top_of_the_easiest_route_A": [[0.68, 1.18, 0.0], [3.4, 1.18, 0.0], [4.76, 3.53, 0.0], [4.76, -1.18, 0.0], [6.12, 1.18, 0.0], [7.48, 3.53, 0.0], [7.48, -1.18, 0.0], [8.84, 1.18, 0.0], [10.2, 3.53, 0.0], [10.2, -1.18, 0.0], [11.56, 1.18, 0.0], [14.27, 1.18, 0.0], [2.04, 0.39, 2.23], [2.04, 1.96, 4.44], [0.68, 1.18, 6.64], [2.04, 0.38, 8.86], [2.03, 1.96, 11.0], [2.02, 1.96, 15.7], [2.04, 0.38, 17.79], [0.68, 1.18, 20.0], [2.04, 1.96, 22.21], [2.04, 0.39, 24.42], [4.76, 0.39, 2.23], [4.76, 1.96, 4.44], [3.4, 1.18, 6.66], [4.75, 0.4, 8.9], [4.73, 1.96, 11.15], [4.74, 1.96, 15.5], [4.76, 0.4, 17.75], [3.4, 1.18, 19.99], [4.76, 1.96, 22.21], [4.76, 0.39, 24.42], [6.12, 2.75, 2.23], [6.12, 4.32, 4.44], [4.76, 3.53, 6.66], [6.11, 2.75, 8.9], [6.16, 4.35, 11.1], [4.95, 3.66, 13.31], [6.17, 4.36, 15.54], [6.12, 2.76, 17.75], [4.76, 3.53, 19.98], [6.12, 4.32, 22.21], [6.12, 2.75, 24.41], [6.12, -1.96, 2.23], [6.11, -0.39, 4.44], [4.76, -1.18, 6.67], [6.11, -1.96, 8.87], [6.1, -0.38, 11.11], [4.77, -1.14, 13.32], [6.1, -0.39, 15.54], [6.11, -1.96, 17.77], [4.77, -1.18, 19.97], [6.11, -0.39, 22.21], [6.12, -1.96, 24.42], [7.48, 0.39, 2.23], [7.48, 1.96, 4.44], [6.12, 1.18, 6.67], [7.47, 0.39, 8.88], [7.46, 1.95, 11.1], [6.11, 1.16, 13.32], [7.47, 1.96, 15.54], [7.47, 0.39, 17.76], [6.13, 1.18, 19.97], [7.48, 1.96, 22.2], [7.47, 0.39, 24.42], [8.83, 2.75, 2.23], [8.83, 4.31, 4.44], [7.47, 3.53, 6.67], [8.84, 2.73, 8.88], [8.84, 4.26, 11.04], [7.5, 3.51, 13.33], [8.85, 4.3, 15.58], [8.84, 2.73, 17.77], [7.48, 3.53, 19.98], [8.84, 4.32, 22.21], [8.84, 2.75, 24.42], [8.84, -1.96, 2.23], [8.84, -0.4, 4.44], [7.48, -1.18, 6.65], [8.83, -1.96, 8.87], [8.83, -0.42, 11.13], [7.48, -1.13, 13.32], [8.84, -0.42, 15.52], [8.82, -1.95, 17.79], [7.47, -1.17, 20.0], [8.84, -0.39, 22.21], [8.84, -1.96, 24.42], [10.19, 0.39, 2.23], [10.2, 1.96, 4.44], [8.84, 1.18, 6.67], [10.2, 0.38, 8.9], [10.2, 1.92, 11.1], [8.87, 1.16, 13.32], [10.2, 1.93, 15.54], [10.2, 0.39, 17.74], [8.84, 1.18, 19.97], [10.2, 1.96, 22.21], [10.2, 0.39, 24.42], [11.55, 2.75, 2.23], [11.55, 4.32, 4.44], [10.2, 3.53, 6.65], [11.55, 2.74, 8.88], [11.55, 4.3, 11.1], [10.22, 3.51, 13.32], [11.54, 4.32, 15.53], [11.55, 2.75, 17.76], [10.2, 3.53, 20.0], [11.56, 4.32, 22.2], [11.55, 2.75, 24.42], [11.55, -1.96, 2.23], [11.56, -0.39, 4.44], [10.2, -1.18, 6.66], [11.55, -1.96, 8.89], [11.54, -0.41, 11.16], [11.17, -2.45, 13.42], [11.53, -0.43, 15.47], [11.56, -1.96, 17.79], [10.2, -1.17, 19.99], [11.56, -0.39, 22.21], [11.55, -1.96, 24.42], [12.91, 0.39, 2.23], [12.91, 1.96, 4.44], [11.56, 1.18, 6.67], [12.91, 0.38, 8.9], [12.9, 1.95, 11.11], [11.53, 1.2, 13.32], [12.91, 1.96, 15.54], [12.92, 0.39, 17.74], [11.56, 1.19, 19.97], [12.91, 1.96, 22.2], [12.91, 0.39, 24.42], [15.63, 0.39, 2.23], [15.63, 1.96, 4.44], [14.27, 1.17, 6.67], [15.64, 0.4, 8.87], [15.6, 2.01, 11.07], [14.31, 1.23, 13.33], [15.64, 1.99, 15.54], [15.64, 0.4, 17.77], [14.27, 1.17, 19.98], [15.63, 1.96, 22.21], [15.63, 0.39, 24.42], [1.17, 1.06, 13.1]]}, "run_times": ["search for forms and paths on the learned potential PET-MAD, 13 runs (107 to 144 atoms): 2 to 1,022 s each on 8 vCPUs (AMD EPYC, Intel Xeon).", "search for forms and paths on the learned potential PET-MAD, 2 runs (143 to 145 atoms): 2,712 to 3,022 s each on 16 vCPUs (AMD EPYC).", "force constants on the learned potential PET-MAD, from which DFT's optimiser starts, 5 runs (143 to 144 atoms): 43 to 108 s each on 8 vCPUs (AMD EPYC, Intel Xeon).", "r²SCAN relaxations of forms, paths and saddles in the DFT code, 6 runs (143 to 144 atoms): 15 to 72 s each on one H100.", "r²SCAN single point, with a search for lower electronic states, in the DFT code, 8 runs (107 to 144 atoms): 40 to 79 s each on one H100.", "PBEsol stresses of the perfect crystal, for its lattice, in the DFT code (1 atoms): 5 s on 16 vCPUs (AMD EPYC).", "PBEsol single point, with a search for lower electronic states, in the DFT code, 5 runs (108 to 144 atoms): 23 to 29 s each on one H100.", "RPBE stresses of the perfect crystal, for its lattice, in the DFT code (1 atoms): 5 s on 16 vCPUs (AMD EPYC).", "RPBE single point, with a search for lower electronic states, in the DFT code, 5 runs (108 to 144 atoms): 20 to 38 s each on one H100.", "r²SCAN single point, with a search for lower electronic states, in the DFT code, 2 runs (108 to 144 atoms): 49 to 61 s each on one H200.", "r²SCAN relaxations of forms, paths and saddles in the DFT code, 6 runs (107 to 108 atoms): 305 to 2,623 s each on 8 vCPUs (AMD EPYC, Intel Xeon).", "PBEsol single point, with a search for lower electronic states, in the DFT code, 3 runs (107 to 108 atoms): 110 to 126 s each on 16 vCPUs (AMD EPYC).", "RPBE single point, with a search for lower electronic states, in the DFT code, 3 runs (107 to 108 atoms): 113 to 550 s each on 16 vCPUs (AMD EPYC, Intel Xeon)."]}